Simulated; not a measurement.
{"formula": "FrAuTl2", "space_group": "Cmcm", "property": "plasma frequency and Fermi velocity", "method": {"name": "r²SCAN", "program": "The DFT code and BoltzTraP2 26.3.1", "known_error": "In our tests on 28 metals, its plasma frequencies missed the measured ones by 13% in the median and were mostly too high, most of all in the magnets Fe and FeSn, at 1.7 and 2.6 times the measured."}, "notes": ["BoltzTraP2 interpolated the bands from 344 irreducible k-points. The sums over the Fermi surface are at 300 K, without spin–orbit coupling. The plasma frequency is Drude's, unscreened. All electrons are taken to have one mean free path λ, which isn't calculated. Correlations that make electrons heavier are left out.", "The remaining notes are on the crystal's structure and ground state.", "Nearly all the compounds of Fr from which the hull is built are copies of like elements' compounds, so a missing competing phase is likelier than usual."], "structure": {"cell": {"a": 4.597, "b": 14.249, "c": 8.687}, "sites": [["Fr", "4c", 0, 0.0375, 0.25], ["Au", "4c", 0, 0.7638, 0.25], ["Tl", "8f", 0, 0.3284, 0.0571]], "relaxed_in": "r²SCAN", "starting_structure": "a guess, made by putting other elements into another crystal's structure, with its cell estimated from like compounds, by learned potentials and a fit to DFT's volumes"}, "values": {"plasma_frequency_eV": 3.6, "rms_fermi_velocity_1e5_m_per_s": 5.17, "resistivity_times_mean_free_path_1e-16_ohm_m2": 20.7, "lowest_plasma_frequency_eV": 2.11, "highest_plasma_frequency_eV": 4.23, "resistivity_times_mean_free_path_along_best_axis_1e-16_ohm_m2": 14.7, "resistivity_times_mean_free_path_along_worst_axis_1e-16_ohm_m2": 53.4}, "ground_state": {"method": "r²SCAN", "program": "dft", "energy_above_hull_meV_per_atom": 2, "magnetic_order": "none"}, "notes_on_the_results": {"notes": ["The plasma frequency is 4.23 eV along a, 4.08 along c and 2.11 along b, with a root mean square of 3.60. On their own k-mesh, these sums have 0.66 states per eV and atom at the Fermi level.", "The resistivity times λ is 14.7 × 10⁻¹⁶ Ω m² along a, 17.1 along c and 53.4 along b, with a harmonic mean of 20.7."]}, "run_times": {"this_property": ["r²SCAN single point with band energies (8 atoms, 162 k-points, bands at 60 k-points): 20 s on 4 vCPUs (AMD EPYC).", "r²SCAN single point with band energies, 4 runs (8 atoms, 162 k-points): from 14 s (bands at 320 k-points) to 23 s (bands at 344 k-points) on 16 vCPUs, summing to 76 s.", "BoltzTraP2, band interpolation and Boltzmann transport, 3 runs (8 atoms, 4 bands): from 2 s (60 irreducible k-points) to 3 s (344 irreducible k-points) on 4 vCPUs (AMD EPYC), summing to 8 s.", "Together these used 22 vCPU-minutes."]}}